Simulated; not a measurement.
{"property": "nucleation of a metal on a surface: a small cluster, flat against heaped", "metal": "W", "atoms": 2, "substrate": "Pt(111)", "series": ["W clusters on Pt(111), by the number of atoms", "Clusters of 2 atoms on Pt(111), by the metal", "Clusters of 2 W atoms, by the substrate"], "slab": "The slab was cut from the bulk crystal, and its lowest 32 atoms are held. Its cell has 64 atoms.", "method": "Plane-wave PAW DFT, with a dipole correction, a 3×3 k-mesh and 0.15 eV of Gaussian smearing, from which the energies are extrapolated to none. r²SCAN+rVV10 (cutoff 570 eV) chose the structures. RPBE (420 eV) and PBEsol (420 eV) relaxed those again wherever they give a value, with no wider search. Each of these has its own lattice constant. In the DFT code each final energy had a search for lower electronic states with collinear spins, which doesn't try every magnetic order. There is no spin–orbit, zero-point or thermal term, and no vibrations were calculated. The free atom is in each method's lowest state, which needn't be the real atom's.", "search": "The learned potentials PET-MAD-S v1.6.0 and PET-OMat-S v1.0.0 (with D3) relaxed 200 random, grown and altered starts, and any that split or came within 4.3 Å of its periodic image was dropped. r²SCAN+rVV10 at 450 eV on a 2×2 k-mesh shifted off Γ began to relax 4 of their low structures, and went on with 2, of which 2 had the full settings. A potential also chose some of the relaxations' steps, but every structure here ends on DFT's own forces (at most 0.06 eV/Å, or 0.08 in the other relaxed methods).", "definitions": "A cluster is heaped if an atom sits on top of others, or stands over 1.2 Å above one and clearly further from the slab, so an upright one counts. Any other is called flat, and can be tilted, puckered or even three-dimensional. Either may be a saddle. One under which a bond of the slab has parted counts apart, as reacted. Reactions, alloying and defects weren't searched for. But for their difference, the energies are of the lower of flat and heaped, and a positive binding is a gain.", "known_errors": "This method missed our own marks against measurements. In r²SCAN+rVV10, dimers' binding on metals had a median error of 47% (0.09 eV; always guessing the measured median gives 34%), too strong in 6 of 14, with the right sign in 10 of 11 changes over 0.1 eV. Lone atoms' binding, nearly all on metals, had a median error of 26% (0.53 eV; always guessing the measured median gives 15%), too strong in 21 of 26, with the right sign in 48 of 62 changes over 0.1 eV. Whether the flat cluster of six is the lower gave the observed wetting in 50 of 59 pairs, and wrongly said 'wets' in 9 and 'does not wet' in 0, while guessing that metals alone are wetted gets 50. No nitride, silica or passivated face was among these. A search of twice the effort from another seed, on 25 random pairs of this sort, ended over 0.1 eV lower for 8 of 129 structures and as much higher for 1 (by at most 1.2 eV, or 11% of that one's binding against free atoms). It found 6 forms that the first hadn't, and missed 3. With a denser mesh (and a metal one layer thicker) or a wider sheet, the binding per atom of 12 clusters of four against free atoms moved by at most 0.09 eV (2%). Heaped less flat moved by at most 0.11 eV (10% of its mean size), but for one case whose new search missed the lowest heap, by 2.0 eV.", "doubts": ["Some of these results are doubtful; see the notes after them."], "energies_eV": {"binding per atom, against lone adatoms": {"r²SCAN+rVV10": -0.12, "RPBE": -0.17, "PBEsol": -0.05}, "binding of the last atom, against a lone adatom": {"r²SCAN+rVV10": -0.25, "RPBE": -0.34, "PBEsol": -0.1}, "energy per atom over the bulk metal": {"r²SCAN+rVV10": 2.11, "RPBE": 1.93, "PBEsol": 2.13}, "binding per atom, against free atoms": {"r²SCAN+rVV10": 6.25, "RPBE": 5.73, "PBEsol": 7.01}}, "agreement_on_the_sign": {"binding per atom, against lone adatoms": "all 3 methods agree"}, "forms_not_found": {"heaped": "The potentials' search gave no heaped structure, so DFT tried none."}, "structures_in_r²SCAN+rVV10": {"surface_cell_ang": [[11.1, 0.0], [5.55, 9.62]], "flat": {"shape": "a line", "raised_atoms": 0, "distances_between_neighbours_ang": [2.32], "each_atom's_nearest_in_the_slab_ang": ["Pt 2.38, Pt 2.52, Pt 2.62", "Pt 2.38, Pt 2.52, Pt 2.61"], "heights_over_the_clean_slab's_highest_atom_but_H_ang": [1.85, 1.85], "largest_move_of_a_slab_atom_but_H_ang": 0.23, "bader_charge_e": 1.5, "atoms'_Hirshfeld_moments_muB": [0.0, 0.0], "moment_of_the_cell_muB": 0.0, "work_function_eV": 4.59, "binding_within_the_cluster_lifted_off_and_frozen_eV": 3.43, "binding_of_that_frozen_cluster_to_the_slab_eV": 9.07, "distance_to_its_periodic_image_ang": 8.8, "atoms_from_its_middle_ang": ["W 1.16 0.00 0.00", "W -1.16 0.00 0.00"], "nearest_slab_atoms_ang": ["Pt -1.38 -1.60 -1.76", "Pt 1.38 -1.60 -1.76", "Pt 0.00 1.21 -1.88", "Pt -2.83 1.03 -1.73", "Pt 2.83 1.03 -1.73"]}}, "lone_adatom": {"binding_against_the_free_atom_eV": {"r²SCAN+rVV10": 6.37, "RPBE": 5.89, "PBEsol": 7.06}, "in_r²SCAN+rVV10": {"each_atom's_nearest_in_the_slab_ang": ["Pt 2.32, Pt 2.32, Pt 2.32"], "heights_over_the_clean_slab's_highest_atom_but_H_ang": [1.55], "largest_move_of_a_slab_atom_but_H_ang": 0.29, "bader_charge_e": 1.11, "atoms'_Hirshfeld_moments_muB": [0.0], "moment_of_the_cell_muB": 0.0, "work_function_eV": 4.9}}, "free_atom's_unpaired_electrons": {"r²SCAN+rVV10": 6.0, "RPBE": 6.0, "PBEsol": 6.0}, "bulk_metal_cohesive_energy_eV": {"r²SCAN+rVV10": 8.35, "RPBE": 7.65, "PBEsol": 9.14}, "clean_slab_in_r²SCAN+rVV10": {"work_function_eV": 5.83}, "notes_on_the_results": {"doubts": ["The program questioned the state or energy of the lone adatom in r²SCAN+rVV10 (unconfirmed_nonmagnetic_state), the flat cluster in r²SCAN+rVV10 (unconfirmed_nonmagnetic_state) and the clean slab in r²SCAN+rVV10 (unconfirmed_nonmagnetic_state)."]}, "run_times": ["search for a cluster's structures on the learned potential PET-MAD-S v1.6.0, 2 runs (65 to 66 atoms): 122 to 251 s each on 8 vCPUs (Intel Xeon).", "search for a cluster's structures on the learned potential PET-OMat-S v1.0.0, 2 runs (65 to 66 atoms): 60 to 141 s each on 8 vCPUs (Intel Xeon).", "r²SCAN+rVV10 points of a first look at a cluster (first steps chosen on PET-MAD-S v1.6.0, corrected to them), in the DFT code, 4 runs (65 to 66 atoms): 264 to 1,151 s each on 8 vCPUs (AMD EPYC, Intel Xeon).", "r²SCAN+rVV10 points of a first look at a cluster (first steps chosen on PET-OMat-S v1.0.0, corrected to them), in the DFT code, 4 runs (65 to 66 atoms): 249 to 790 s each on 8 vCPUs (AMD EPYC, Intel Xeon).", "r²SCAN+rVV10 points that relax a cluster, with the search for lower states (first steps chosen on PET-MAD-S v1.6.0, corrected to them), in the DFT code, 2 runs (66 atoms): 2,367 to 2,708 s each on 16 vCPUs (AMD EPYC).", "RPBE points that relax a cluster, with the search for lower states (first steps chosen on PET-MAD-S v1.6.0, corrected to them), in the DFT code (66 atoms): 386 s on 16 vCPUs (AMD EPYC).", "PBEsol points that relax a cluster, with the search for lower states (first steps chosen on PET-MAD-S v1.6.0, corrected to them), in the DFT code (66 atoms): 665 s on 16 vCPUs (Intel Xeon).", "r²SCAN+rVV10 single points of a cluster lifted off its slab, with the search for lower states, in the DFT code (2 atoms): 221 s on 8 vCPUs (AMD EPYC 9755).", "r²SCAN+rVV10 relaxation of a bulk metal in the DFT code, 2 runs (1 atoms): 10 to 11 s each on 8 vCPUs (AMD EPYC).", "r²SCAN+rVV10 relaxation of a clean slab (64 atoms): 1,305 s on 16 vCPUs (AMD EPYC).", "test of whether clusters break a slab's bonds, on the learned potential PET-MAD-S v1.6.0 (68 atoms): 146 s on 4 vCPUs (AMD EPYC).", "test of whether clusters break a slab's bonds, on the learned potential PET-OMat-S v1.0.0 (68 atoms): 170 s on 4 vCPUs (AMD EPYC).", "r²SCAN+rVV10 points that relax a cluster (first steps chosen on PET-OMat-S v1.0.0, corrected to them), in the DFT code, 2 runs (65 atoms): 68 to 213 s each on 8 vCPUs (AMD EPYC).", "r²SCAN+rVV10 points that relax a cluster, with the search for lower states (first steps chosen on PET-OMat-S v1.0.0, corrected to them), in the DFT code (65 atoms): 6,346 s on 16 vCPUs (Intel Xeon).", "RPBE relaxation of a bulk metal in the DFT code, 2 runs (1 atoms): 7 to 8 s each on 8 vCPUs (AMD EPYC).", "RPBE relaxation of a clean slab, 2 runs (64 atoms): 14 to 230 s each on 16 vCPUs (AMD EPYC).", "RPBE points that relax a cluster, with the search for lower states (first steps chosen on PET-OMat-S v1.0.0, corrected to them), in the DFT code (65 atoms): 349 s on 16 vCPUs (Intel Xeon).", "PBEsol relaxation of a bulk metal in the DFT code, 2 runs (1 atoms): 7 to 8 s each on 8 vCPUs (AMD EPYC).", "PBEsol relaxation of a clean slab, 2 runs (64 atoms): 18 to 236 s each on 16 vCPUs (AMD EPYC).", "PBEsol points that relax a cluster, with the search for lower states (first steps chosen on PET-OMat-S v1.0.0, corrected to them), in the DFT code (65 atoms): 605 s on 16 vCPUs (AMD EPYC 9755).", "r²SCAN+rVV10 single point of a clean slab, with the search for lower states, in the DFT code (64 atoms): 1,321 s on 16 vCPUs (AMD EPYC).", "r²SCAN+rVV10 states of a free atom in the DFT code (1 atoms): 43 s on 8 vCPUs (AMD EPYC).", "RPBE single point of a clean slab, with the search for lower states, in the DFT code (64 atoms): 271 s on 16 vCPUs (AMD EPYC).", "RPBE states of a free atom in the DFT code (1 atoms): 13 s on 8 vCPUs (AMD EPYC).", "PBEsol single point of a clean slab, with the search for lower states, in the DFT code (64 atoms): 246 s on 16 vCPUs (AMD EPYC).", "PBEsol states of a free atom in the DFT code (1 atoms): 13 s on 8 vCPUs (AMD EPYC)."]}